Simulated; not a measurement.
{"series": "Adsorption of the hydrides of Si, P, S and Cl on TiN(111), with a full layer of O in the places of the next N, and H on one O in three, beyond DFT", "what_changes": "the element", "about": "These values are gathered from the members' own records, and the series may have further members that aren't given here. A pair of members is compared in the methods that have both. The methods disagree on it if two put it in opposite orders, each by more than any stated margin, and it's otherwise too close to tell if one is within that margin. Signs are counted likewise. A percentage is null where the mean size is within the margin. Agreement between methods doesn't show that they're right.", "quantities": [{"quantity": "adsorption energy, in eV", "methods_and_checks": ["Plane-wave PAW DFT, with one adsorbate in a periodic slab's cell. A learned potential proposed the poses, r²SCAN+rVV10 relaxed the best, and the other functionals took its lowest structure, which they relaxed again on metals and left as it was elsewhere, so another form may be lower in them. Each value is for the lowest structure found in which the adsorbate stays whole, counted from the clean slab and the free adsorbate, and is negative for binding. A member that reacted in every start, or in effect in its lowest structure, is missing. Reactions weren't searched for and no barrier was calculated, so a member with no remark on a lower product may be only metastable too. Members can also differ in their cell, as each one's coverage shows, and unlike surfaces in their slab's thickness and in how fully they're ended. The methods beyond DFT are single points on r²SCAN+rVV10's structures. The RPA takes the whole slab and PBEsol's orbitals, and rSE adds renormalised single excitations. A CCSD(T)-corrected value is RPA+rSE's on the slab, or failing that r²SCAN+rVV10's, plus CCSD(T)'s difference from it on a capped cluster."], "members": [{"member": "SiH4", "note": "1.1 per nm²; no bond to the surface; in r²SCAN+rVV10 its class is unchecked against measurements; in RPA its class is unchecked against measurements", "RPA": -0.25, "r²SCAN+rVV10": -0.31, "rev-vdW-DF2": -0.29, "vdW-DF2": -0.32}, {"member": "H2S", "note": "1.1 per nm²; hydrogen-bonded; in r²SCAN+rVV10 its class is unchecked against measurements; in RPA its class is unchecked against measurements", "RPA": -0.38, "r²SCAN+rVV10": -0.5, "rev-vdW-DF2": -0.47, "vdW-DF2": -0.42}, {"member": "HCl", "note": "1.1 per nm²; hydrogen-bonded; in r²SCAN+rVV10 its class is unchecked against measurements; in RPA its class is unchecked against measurements", "RPA": -0.34, "r²SCAN+rVV10": -0.58, "rev-vdW-DF2": -0.53, "vdW-DF2": -0.44}], "agreement": {"margin": 0.05, "all methods": {"on_each_member's_sign": {"agree": 3, "disagree": 0}, "on_each_pair's_order": {"agree": 2, "disagree": 0, "too_close_to_tell": 1}}, "r²SCAN+rVV10 against RPA": {"on_each_member's_sign": {"agree": 3, "disagree": 0}, "on_each_pair's_order": {"agree": 2, "disagree": 0, "too_close_to_tell": 1}, "mean_difference": -0.14, "mean_absolute_difference_as_percent_of_the_mean_size": 43.3, "mean_absolute_difference_in_changes_between_members_as_percent_of_their_mean_size": 138.5}, "rev-vdW-DF2 against RPA": {"on_each_member's_sign": {"agree": 3, "disagree": 0}, "on_each_pair's_order": {"agree": 2, "disagree": 0, "too_close_to_tell": 1}, "mean_difference": -0.107, "mean_absolute_difference_as_percent_of_the_mean_size": 33.0, "mean_absolute_difference_in_changes_between_members_as_percent_of_their_mean_size": 115.4}, "vdW-DF2 against RPA": {"on_each_member's_sign": {"agree": 3, "disagree": 0}, "on_each_pair's_order": {"agree": 2, "disagree": 0, "too_close_to_tell": 1}, "mean_difference": -0.07, "mean_absolute_difference_as_percent_of_the_mean_size": 21.6, "mean_absolute_difference_in_changes_between_members_as_percent_of_their_mean_size": 46.2}}}]}